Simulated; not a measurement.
{"material": "amorphous As₃₃Si₁₉Te₄₈", "family": "chalcogenide glasses", "design": {"Ge": 0, "As": 33, "Sb": 0, "Si": 19, "Ga": 0, "chalcogens": {"Te": 100}}, "nominal_atomic_percent": {"As": 33, "Si": 19, "Te": 48.0}, "method": "One small cell of this glass, which a learned potential quenched from the melt. r²SCAN-D3 in the DFT code relaxed the atoms without spin, in a cell whose volume the potential had set, and HSE06 was run on the result. A gap lies between a cell's highest filled and lowest empty levels at Γ. The gap without tail states leaves about four orbitals per hundred atoms out of each band. The formation energy is from the elements' crystals, with no correction. The quench is many orders of magnitude faster than any real melt's, and the glass has no hydrogen or pores, so a deposited film may be denser or lighter. This composition may crystallise or unmix when it is really melted. In tests r²SCAN-D3 lowered the potential's resting cells by 20 to 75 meV/atom, so the potential's structures are approximate.", "check_against_measurements": "None of these values has been checked against measurements.", "atoms_in_the_cell": {"As": 26, "Si": 15, "Te": 38}, "shows_crystalline_order": false, "formation_energy_ev_per_atom": 0.048, "r2scan_gap_ev": 0.714, "r2scan_gap_without_tail_states_ev": 1.256, "hse06_gap_ev": 1.073, "hse06_gap_without_tail_states_ev": 1.655, "relaxation": {"converged": true, "steps": 8, "energy_change_ev": -1.576, "largest_force_left_ev_per_angstrom": 0.057}, "structure_from_the_learned_potential": {"cubic_cell_side_angstrom": 13.702, "positions_angstrom": {"As": [[8.121, 11.047, 8.413], [9.182, 2.357, 11.654], [3.279, 3.788, 8.5], [9.47, 0.925, 2.848], [12.574, 12.415, 7.814], [0.547, 0.432, 8.46], [0.111, 0.433, 4.467], [6.501, 5.513, 2.484], [7.07, 7.469, 5.671], [10.466, 7.539, 4.779], [13.229, 2.439, 9.519], [5.042, 7.972, 11.673], [4.786, 6.785, 8.469], [12.786, 7.614, 7.466], [0.604, 13.378, 0.712], [3.88, 12.285, 4.262], [5.839, 3.853, 5.804], [7.52, 13.059, 2.731], [7.551, 13.474, 8.601], [3.441, 8.387, 9.79], [10.481, 5.182, 5.639], [2.512, 11.798, 0.841], [11.879, 5.285, 7.639], [3.131, 6.245, 4.599], [0.465, 1.943, 6.457], [3.971, 2.662, 4.716]], "Si": [[10.367, 4.567, 0.296], [8.189, 10.491, 10.76], [6.951, 13.554, 10.93], [6.147, 10.088, 11.815], [1.722, 3.174, 10.198], [4.798, 0.476, 5.279], [5.263, 8.423, 6.845], [11.958, 13.232, 5.66], [0.893, 0.164, 12.106], [3.589, 13.455, 2.223], [1.527, 12.217, 4.705], [2.789, 2.26, 6.767], [12.261, 6.708, 1.725], [5.516, 5.929, 4.622], [1.638, 6.794, 9.91]], "Te": [[5.753, 0.803, 1.447], [10.975, 12.698, 1.916], [2.594, 6.399, 2.006], [11.38, 9.956, 13.143], [13.007, 7.378, 4.04], [7.238, 13.65, 5.279], [9.958, 0.848, 8.789], [0.867, 10.964, 6.796], [3.003, 1.461, 11.548], [10.812, 11.383, 4.364], [1.525, 5.525, 7.678], [8.938, 12.526, 12.12], [13.434, 8.178, 0.008], [6.913, 7.155, 9.959], [12.534, 1.594, 11.89], [9.758, 8.595, 11.284], [6.569, 2.314, 11.264], [4.055, 0.241, 7.669], [5.57, 10.664, 7.93], [10.056, 4.848, 11.51], [0.769, 11.826, 10.795], [10.478, 1.554, 6.107], [3.222, 8.744, 5.374], [5.305, 8.949, 2.121], [9.736, 6.726, 1.427], [7.088, 10.253, 0.459], [4.835, 12.223, 11.471], [10.609, 9.001, 6.969], [8.826, 2.582, 0.682], [1.698, 5.152, 11.8], [7.601, 3.551, 3.869], [12.693, 4.275, 1.198], [4.392, 4.398, 1.381], [7.237, 9.501, 4.044], [9.252, 5.359, 7.953], [1.121, 10.596, 2.75], [1.94, 1.673, 1.776], [13.178, 8.06, 10.027]]}}, "structure_relaxed_by_dft": {"cubic_cell_side_angstrom": 13.702, "positions_angstrom": {"As": [[8.041, 10.996, 8.35], [9.43, 2.08, 11.55], [3.111, 3.904, 8.552], [9.507, 0.999, 2.753], [12.668, 12.36, 7.952], [0.536, 0.514, 8.507], [0.049, 0.552, 4.586], [6.474, 5.616, 2.244], [7.106, 7.517, 5.473], [10.343, 7.489, 4.759], [13.086, 2.413, 9.646], [4.9, 8.07, 11.617], [4.733, 6.754, 8.347], [12.624, 7.618, 7.464], [0.836, 13.091, 0.501], [3.771, 12.362, 4.477], [5.852, 4.018, 5.72], [7.591, 13.06, 2.763], [7.52, 13.411, 8.577], [3.43, 8.462, 9.621], [10.491, 5.137, 5.64], [2.561, 11.382, 0.975], [11.754, 5.295, 7.731], [3.126, 6.367, 4.458], [0.458, 2.008, 6.532], [3.868, 2.783, 4.766]], "Si": [[10.572, 4.447, 0.344], [8.099, 10.446, 10.711], [6.926, 13.517, 10.901], [6.04, 10.174, 11.819], [1.585, 3.216, 10.227], [4.698, 0.597, 5.421], [5.338, 8.405, 6.757], [11.989, 13.293, 5.865], [1.198, 13.566, 11.955], [3.61, 13.125, 2.255], [1.411, 12.284, 4.777], [2.776, 2.317, 6.837], [12.339, 6.696, 1.71], [5.532, 6.026, 4.409], [1.556, 6.959, 9.891]], "Te": [[5.701, 0.549, 1.397], [11.35, 13.0, 2.017], [2.706, 6.593, 1.839], [11.043, 9.865, 13.38], [12.921, 7.395, 4.101], [7.167, 0.174, 5.247], [10.002, 0.5, 8.993], [0.964, 11.013, 6.928], [3.035, 1.599, 11.507], [10.858, 11.557, 4.346], [1.594, 5.817, 7.605], [9.035, 12.49, 11.989], [13.269, 8.287, 13.603], [6.79, 7.025, 10.042], [12.746, 1.282, 11.964], [9.595, 8.514, 11.311], [6.803, 2.319, 11.164], [4.137, 0.463, 7.873], [5.494, 10.614, 7.972], [10.16, 4.631, 11.543], [1.233, 11.369, 10.947], [10.496, 1.574, 6.465], [3.377, 8.894, 5.185], [5.171, 9.408, 2.294], [9.811, 6.585, 1.418], [7.112, 10.191, 0.413], [4.728, 12.305, 11.315], [10.462, 8.955, 6.932], [8.902, 2.516, 0.664], [1.577, 5.252, 11.736], [7.469, 3.631, 3.701], [12.909, 4.252, 1.232], [4.329, 4.463, 1.258], [7.274, 9.716, 4.038], [9.131, 5.228, 7.854], [0.984, 10.564, 2.924], [2.076, 1.359, 1.759], [13.02, 8.142, 10.004]]}}, "run_times": ["a learned potential's quench at 0.5 K/ps in LAMMPS, 4 melts to a run, 4 runs (400 atoms): 6,336 to 6,481 s each on 4 vCPUs (AMD EPYC).", "a learned potential's quench of 6 small cells in LAMMPS (79 atoms): 223 s on 4 vCPUs (AMD EPYC).", "r²SCAN-D3 relaxation, 6 runs (79 atoms): 116 to 510 s each on 16 vCPUs (Intel Xeon).", "r²SCAN-D3 single point, 6 runs (79 atoms): 22 to 53 s each on 16 vCPUs (Intel Xeon).", "HSE06 single point, 6 runs (79 atoms): 251 to 499 s each on 16 vCPUs (Intel Xeon)."]}